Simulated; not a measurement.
{"formula": "Sr2Ti4O9F2", "space_group": "C2/m", "property": "infrared spectrum", "method": {"name": "r²SCAN, from the harmonic vibrations at Γ and the Born charges", "program": "dft", "known_error": "In our tests of r²SCAN on 200 measured infrared and Raman lines of 41 crystals, half of the frequencies were within 1.6% and nine in ten within 7%, soft ones worst, but no intensity was compared with a measurement."}, "notes": ["By symmetry, the optical modes are 16Ag + 8Bg, seen in Raman spectra alone; and 8Au + 16Bu, seen in infrared spectra alone.", "Only a few kinds of bond are examined in naming a mode's motion, so it may also stretch others.", "The lines are at their harmonic, transverse frequencies. Stability away from Γ wasn't calculated. Intensities are areas, averaged over directions and for a mole of the formula as it's written. A relative one has the largest as 100, and is null where symmetry forbids the line. Brackets give the direction of the field that is absorbed. Only the main shares of the kinetic energy are given.", "The remaining notes are on the crystal's structure and ground state.", "In a wide-gap oxide of Ti, V, Nb, Ta, Mo or W, the gap in r²SCAN is typically 0 to 15% below the measured edge of absorption, by our tests."], "caution": "Some of these results are doubtful; see the notes after them.", "structure": {"cell": {"a": 14.772, "b": 3.815, "c": 10.285, "beta": 133.86}, "sites": [["Sr", "4i", 0.4175, 0, 0.1476], ["Ti", "4i", 0.1168, 0, 0.544], ["Ti", "4i", 0.1624, 0, 0.2296], ["O", "2a", 0, 0, 0], ["O", "4i", 0.0639, 0, 0.6643], ["O", "4i", 0.1117, 0, 0.3421], ["O", "4i", 0.3042, 0, 0.7608], ["O", "4i", 0.3529, 0, 0.4364], ["F", "4i", 0.2084, 0, 0.0576]], "relaxed_in": "r²SCAN", "starting_structure": "a guess, made by putting other elements into another crystal's structure, and relaxing or resizing it with learned potentials"}, "values": {"infrared_active_lines": 24, "strongest_line_cm-1": 451, "its_intensity_km_per_mol": 4030, "total_intensity_km_per_mol": 25959, "highest_polar_longitudinal_frequency_cm-1": 948, "lines": [{"frequency_cm-1": 78, "symmetry": "Bu (⊥ b)", "relative_intensity": 10, "raman_active": false, "kinetic_energy": "Sr 39%, O 35%, Ti 15%"}, {"frequency_cm-1": 89, "symmetry": "Ag", "relative_intensity": null, "raman_active": true, "kinetic_energy": "Sr 95%"}, {"frequency_cm-1": 103, "symmetry": "Bg", "relative_intensity": null, "raman_active": true, "kinetic_energy": "Sr 77%, Ti 15%"}, {"frequency_cm-1": 107, "symmetry": "Bu (⊥ b)", "relative_intensity": 9, "raman_active": false, "kinetic_energy": "Sr 64%, O 20%"}, {"frequency_cm-1": 107, "symmetry": "Au (∥ b)", "relative_intensity": 3, "raman_active": false, "kinetic_energy": "Sr 52%, O 28%, Ti 17%"}, {"frequency_cm-1": 130, "symmetry": "Ag", "relative_intensity": null, "raman_active": true, "kinetic_energy": "Sr 89%"}, {"frequency_cm-1": 138, "symmetry": "Bg", "relative_intensity": null, "raman_active": true, "kinetic_energy": "Ti 78%, Sr 17%"}, {"frequency_cm-1": 154, "symmetry": "Ag", "relative_intensity": null, "raman_active": true, "kinetic_energy": "Ti 68%, O 29%"}, {"frequency_cm-1": 165, "symmetry": "Bu (⊥ b)", "relative_intensity": 12, "raman_active": false, "kinetic_energy": "O 30%, Sr 25%, F 25%"}, {"frequency_cm-1": 167, "symmetry": "Ag", "relative_intensity": null, "raman_active": true, "kinetic_energy": "O 63%, Ti 23%"}, {"frequency_cm-1": 178, "symmetry": "Au (∥ b)", "relative_intensity": 20, "raman_active": false, "kinetic_energy": "Ti 74%, O 22%"}, {"frequency_cm-1": 192, "symmetry": "Bg", "relative_intensity": null, "raman_active": true, "kinetic_energy": "Ti 75%, O 23%"}, {"frequency_cm-1": 200, "symmetry": "Au (∥ b)", "relative_intensity": 3, "raman_active": false, "kinetic_energy": "O 79%"}, {"frequency_cm-1": 211, "symmetry": "Bu (⊥ b)", "relative_intensity": 31, "raman_active": false, "kinetic_energy": "O 53%, Ti 46%"}, {"frequency_cm-1": 226, "symmetry": "Bu (⊥ b)", "relative_intensity": 8, "raman_active": false, "kinetic_energy": "F 61%, O 26%"}, {"frequency_cm-1": 232, "symmetry": "Bg", "relative_intensity": null, "raman_active": true, "kinetic_energy": "O 82%"}, {"frequency_cm-1": 239, "symmetry": "Ag", "relative_intensity": null, "raman_active": true, "kinetic_energy": "O 75%, Ti 18%"}, {"frequency_cm-1": 250, "symmetry": "Ag", "relative_intensity": null, "raman_active": true, "kinetic_energy": "F 72%"}, {"frequency_cm-1": 261, "symmetry": "Au (∥ b)", "relative_intensity": 45, "raman_active": false, "kinetic_energy": "F 72%, Ti 16%"}, {"frequency_cm-1": 266, "symmetry": "Bu (⊥ b)", "relative_intensity": 18, "raman_active": false, "kinetic_energy": "O 67%, F 21%"}, {"frequency_cm-1": 275, "symmetry": "Au (∥ b)", "relative_intensity": 54, "raman_active": false, "kinetic_energy": "O 55%, Ti 31%"}, {"frequency_cm-1": 282, "symmetry": "Bu (⊥ b)", "relative_intensity": 43, "raman_active": false, "kinetic_energy": "O 49%, F 33%, Ti 17%"}, {"frequency_cm-1": 283, "symmetry": "Bg", "relative_intensity": null, "raman_active": true, "kinetic_energy": "F 69%, O 20%"}, {"frequency_cm-1": 288, "symmetry": "Bg", "relative_intensity": null, "raman_active": true, "kinetic_energy": "O 78%, F 19%"}, {"frequency_cm-1": 293, "symmetry": "Ag", "relative_intensity": null, "raman_active": true, "kinetic_energy": "F 37%, O 32%, Ti 31%"}, {"frequency_cm-1": 295, "symmetry": "Bu (⊥ b)", "relative_intensity": 10, "raman_active": false, "kinetic_energy": "Ti 75%, O 21%"}, {"frequency_cm-1": 299, "symmetry": "Ag", "relative_intensity": null, "raman_active": true, "kinetic_energy": "F 66%, O 23%"}, {"frequency_cm-1": 309, "symmetry": "Au (∥ b)", "relative_intensity": 16, "raman_active": false, "kinetic_energy": "O 90%"}, {"frequency_cm-1": 332, "symmetry": "Ag", "relative_intensity": null, "raman_active": true, "kinetic_energy": "O 72%, Ti 26%"}, {"frequency_cm-1": 348, "symmetry": "Bu (⊥ b)", "relative_intensity": 3, "raman_active": false, "kinetic_energy": "O 74%"}, {"frequency_cm-1": 375, "symmetry": "Bu (⊥ b)", "relative_intensity": 84, "raman_active": false, "kinetic_energy": "O 73%, Ti 25%", "motion": "stretches Ti–O"}, {"frequency_cm-1": 387, "symmetry": "Ag", "relative_intensity": null, "raman_active": true, "kinetic_energy": "Ti 50%, O 43%"}, {"frequency_cm-1": 428, "symmetry": "Bg", "relative_intensity": null, "raman_active": true, "kinetic_energy": "O 90%", "motion": "stretches Ti–O"}, {"frequency_cm-1": 433, "symmetry": "Ag", "relative_intensity": null, "raman_active": true, "kinetic_energy": "Ti 53%, O 47%", "motion": "stretches Ti–O"}, {"frequency_cm-1": 437, "symmetry": "Bu (⊥ b)", "relative_intensity": 1, "raman_active": false, "kinetic_energy": "O 70%, Ti 20%"}, {"frequency_cm-1": 451, "symmetry": "Au (∥ b)", "relative_intensity": 100, "raman_active": false, "kinetic_energy": "O 95%", "motion": "stretches Ti–O"}, {"frequency_cm-1": 462, "symmetry": "Bu (⊥ b)", "relative_intensity": 1, "raman_active": false, "kinetic_energy": "O 97%", "motion": "stretches Ti–O"}, {"frequency_cm-1": 485, "symmetry": "Ag", "relative_intensity": null, "raman_active": true, "kinetic_energy": "O 99%", "motion": "stretches Ti–O"}, {"frequency_cm-1": 507, "symmetry": "Ag", "relative_intensity": null, "raman_active": true, "kinetic_energy": "O 78%, Ti 21%"}, {"frequency_cm-1": 537, "symmetry": "Bu (⊥ b)", "relative_intensity": 92, "raman_active": false, "kinetic_energy": "O 87%", "motion": "stretches Ti–O"}, {"frequency_cm-1": 554, "symmetry": "Ag", "relative_intensity": null, "raman_active": true, "kinetic_energy": "Ti 53%, O 45%", "motion": "stretches Ti–O"}, {"frequency_cm-1": 568, "symmetry": "Bu (⊥ b)", "relative_intensity": 48, "raman_active": false, "kinetic_energy": "O 71%, Ti 26%", "motion": "stretches Ti–O"}, {"frequency_cm-1": 593, "symmetry": "Au (∥ b)", "relative_intensity": 0, "raman_active": false, "kinetic_energy": "O 99%", "motion": "stretches Ti–O"}, {"frequency_cm-1": 596, "symmetry": "Bg", "relative_intensity": null, "raman_active": true, "kinetic_energy": "O 99%", "motion": "stretches Ti–O"}, {"frequency_cm-1": 681, "symmetry": "Ag", "relative_intensity": null, "raman_active": true, "kinetic_energy": "O 89%", "motion": "stretches Ti–O"}, {"frequency_cm-1": 752, "symmetry": "Bu (⊥ b)", "relative_intensity": 16, "raman_active": false, "kinetic_energy": "O 87%", "motion": "stretches Ti–O"}, {"frequency_cm-1": 813, "symmetry": "Ag", "relative_intensity": null, "raman_active": true, "kinetic_energy": "O 85%", "motion": "stretches Ti–O"}, {"frequency_cm-1": 903, "symmetry": "Bu (⊥ b)", "relative_intensity": 17, "raman_active": false, "kinetic_energy": "O 88%", "motion": "stretches Ti–O"}]}, "ground_state": {"method": "r²SCAN", "program": "dft", "energy_above_hull_meV_per_atom": 2, "magnetic_order": "none"}, "notes_on_the_results": {"notes": ["The second strongest line, at 537 cm⁻¹, is 92% as strong as the strongest, so a small error could make them change places.", "The Born charges, as means over directions and each element's atoms, are 2.65 for Sr, 5.59 for Ti, −2.75 for O and −1.45 for F. A line's dipole needn't follow from the mean Born charges, since their principal values run from 4.15 to 6.67 for Ti and from −6.26 to −1.09 for O."]}, "run_times": {"this_property": ["r²SCAN DFPT Γ-point phonons, permittivity and Born charges with their ground state (17 atoms, 48 k-points, further k-points of its own for the field's response): 34 s on 16 vCPUs (AMD EPYC)."]}}